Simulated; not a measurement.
{"formula": "Fe4Co8GaGe3", "space_group": "R-3m", "property": "magnetocrystalline anisotropy and orbital moments", "method": {"name": "r²SCAN with spin–orbit coupling, in the projected form, by second variation, summed by tetrahedra", "program": "dft", "known_error": "On 20 ferromagnetic metals in our tests, given their measured structures and orders, it had the measured easy direction for 16 and the anisotropy constant within a factor of two for 10, but another order can reverse its sign. r²SCAN has no unique form for spins that can tilt. On 60 random magnets with small cells, in the DFT code but with smearing, older PAW data and coarser k-meshes, the spin–orbit part in its multicollinear form, which we trust less, differed from the projected form's by a median of 21%, and had the other sign for 6. In the projected form, second variation came within 10% of self-consistent runs for 56 of the 58 of those that had both."}, "notes": ["The anisotropy is for 0 K, and includes the dipolar energy. We haven't tested the orbital moments against measurements.", "An element's sites are numbered as they come in the structure.", "The remaining notes are on the crystal's structure and ground state.", "r²SCAN can give a metal moments that are too large, or that the real one lacks, and can choose the wrong order."], "values": {"anisotropy_constant_MJ_per_m3": -0.013, "anisotropy_energy_meV_per_magnetic_atom": -0.0012, "easy_plane_at_right_angles_to": "c", "direction_is_clear_of_the_k_point_error": true, "field_that_turns_it_out_of_the_plane_T": 0.022, "spin_magnetisation_T": 1.45, "orbital_moments_μB": {"spins along c": {"Fe1": 0.045, "Fe2": 0.046, "Co1": 0.039, "Co2": 0.041, "Co3": 0.044, "Co4": 0.042}, "spins along a": {"Fe1": 0.045, "Fe2": 0.045, "Co1": 0.042, "Co2": 0.041, "Co3": 0.043, "Co4": 0.04}}}, "structure": {"cell": {"a": 4.026, "c": 39.42}, "sites": [["Fe", "6c", 0, 0, 0.1249], ["Fe", "6c", 0, 0, 0.3743], ["Co", "6c", 0, 0, 0.0632], ["Co", "6c", 0, 0, 0.1876], ["Co", "6c", 0, 0, 0.312], ["Co", "6c", 0, 0, 0.4376], ["Ga", "3a", 0, 0, 0], ["Ge", "3b", 0, 0, 0.5], ["Ge", "6c", 0, 0, 0.2503]], "relaxed_in": "r²SCAN", "starting_structure": "a guess, made by putting other elements into another crystal's structure, and relaxing or resizing it with learned potentials"}, "ground_state": {"method": "r²SCAN", "program": "dft", "energy_above_hull_meV_per_atom": 0, "magnetic_order": "ferromagnetic"}, "notes_on_the_results": {"notes": ["Spin–orbit coupling is added to the collinear state by second variation. In r²SCAN the spin moments within atomic spheres are Fe1 3.08, Fe2 3.05, Co1 1.45, Co2 1.48, Co3 1.50, Co4 1.47, Ga −0.05 μB. The magnetic atoms are taken to be those of Fe1, Fe2, Co1, Co2, Co3 and Co4.", "The spins lie in the plane at right angles to c. Along c they cost 0.0012 meV per magnetic atom more, so K = −0.0127 MJ/m³, to within about 0.0037 from the k-points and how they are summed.", "In meV per magnetic atom, the energy along a less that along c is made of −0.0020 from spin–orbit coupling in second variation with smearing, +0.0007 from removing the smearing and +0.0001 from the dipolar fields between the atoms (without a sample's shape). Half the change in each element's spin–orbit energy is Fe −0.0003, Co −0.0014, Ga +0.0004, Ge −0.0006. That splits what two elements cause together equally between them, and would add up to the first part if second order were exact.", "Orbital moments are means over a site's atoms, projected on orthogonalised (Löwdin) atomic orbitals, in second variation, and positive where parallel to the atom's spin.", "As a magnet it has no easy axis, and so no magnetic hardness.", "The dipolar part is summed over the spin density of the run without spin–orbit coupling. It leaves out each atom's field on itself, taking an atom to be all the points that lie nearest to it.", "In its projected form, r²SCAN sees the spin density only along the direction that is being tested, so a tilt of the spins away from that direction has no exchange field.", "The finest k-mesh has 2,048 points. The directions' energies are summed on it by tetrahedra, which have no smearing but converge more slowly with the k-mesh. The density, the spin and orbital moments and the elements' shares have a Gaussian smearing of 0.1 eV. The PAW data and the cutoff, of 561 eV, are the defaults of the DFT code."]}, "run_times": {"this_property": ["r²SCAN single point (16 atoms, 256 k-points, spin-polarised): 24 s on 4 vCPUs (Intel Xeon).", "NumPy and SciPy, dipolar sum over the spin density: 7 s on 4 vCPUs (Intel Xeon).", "r²SCAN single point with force-theorem magnetic anisotropy, continued from the converged state, 2 runs (16 atoms, 256 k-points, spin-polarised): 1.9 min and 5.8 min (2,048-point k-mesh for the non-self-consistent bands) on 4 vCPUs (Intel Xeon).", "Together these used 33 vCPU-minutes."]}}